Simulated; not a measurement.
{"material": "P-3m1 PdTe₂(0001) on P-3m1 CaZn₂P₂(0001)", "family": "metals on semiconductors and insulators", "design": {"substrate": "CaZn2P2", "film": "PdTe2", "fit": 1}, "method": "One abrupt interface between two stoichiometric slabs in vacuum, at 0 K, with the film strained to the substrate. Indices are on the axes of each space group's standard setting. Each crystal was relaxed beforehand in r²SCAN+rVV10 in VASP. The learned potential PET-MAD ranked its faces and endings, and with D3 chose the arrangement, and but for magnetic metals and some other magnets set the film's thinning and inner displacements and each slab's far face, which DFT holds as they are. r²SCAN+rVV10 in our DFT code (PAW, 480 eV, dipole correction) relaxed up to 6 Å on each side of the interface, and the same atoms of each slab alone, for up to three pairs of endings. The values are those of the pair with the highest work of separation less the cost of its two cuts, which is the potential's less what the bare slabs gain in DFT. Band edges are those of the unstrained bulk crystals in HSE06, plus any spin–orbit shift from r²SCAN in VASP, lined up by the atoms' potentials in each slab's middle, and followed to the interface along any field there.", "check_against_measurements": {"summary": "The barriers were compared with published measurements on 249 pairs, whatever face was measured and with a pair's two barriers related by its measured gap, and were 0.45 eV off for electrons and 0.53 for holes (root mean square), with the largest misses on wide gaps. Their differences between two substrates under one metal beat predicting none, though for electrons only narrowly without the gaps of over 5 eV, but those between two metals on one substrate didn't: they were 0.44 eV off against 0.38, though 70% of those measured at 0.2 eV or more had the right sign. The works were compared with those of 62 pairs, mostly from liquid drops on ceramics or glass and then raised by 28% (the median by which the solid metals' calculated surface energies exceed their liquids' measured surface tensions), and were 0.76 J/m² too high on average, most of all on nitrides, SiC and diamond, and their differences were worse than predicting none (1.04 against 0.54 J/m²). The dipole is unchecked. Where two metals' barriers were calculated to differ by 0.65 eV or more, the measured difference was typically a third of that, so a ranking of metals is the calculation's, and may not hold in real contacts. The 25 electron barriers that were calculated at 0.6 eV or less, with 1.5 eV or more for holes, were 0.5 eV too low on average. About a fifth of the library was added after this comparison: most of its magnets, ordered alloys and semimetals, every crystal of over 24 atoms, and those with Pr, Nd or a noble gas. Eleven electron barriers with those metals, seven of them Cr's, were then 0.77 eV off, or 0.43 without Cr on BN, which was 2.2 eV too low. Three more were stopped unfinished.", "properties": {"electron barrier": {"bar": "missed, with an error in a change of substrate of 0.63 eV, against a bar of 0.40 and 1.31 for predicting no change", "least_change_taken_as_resolved": "0.65 eV"}, "hole barrier": {"bar": "missed, with an error in a change of substrate of 0.80 eV, against a bar of 0.40 and 1.71 for predicting no change", "least_change_taken_as_resolved": "0.8 eV"}}, "failed": {"a barrier's change between two metals on one substrate": "an error of 0.44 eV, against a bar of 0.40 and 0.38 for predicting no change", "work of separation": "an error in a change of 1.04 J/m², against a bar of 0.45 and 0.54 for predicting no change"}}, "known_limit": "Against measurements of liquid metals on crystals with a gap, this method's works of separation did worse than predicting no change. They are those of ideal, clean faces, and can be many times the measured ones, above all on diamond, SiC and nitrides.", "warnings": ["Nothing tests how far the two crystals would react in time, or whether this interface could be grown. Other faces, endings or oxygen contents can give very different values."], "caution": "Some of these results are doubtful; see the notes after them.", "substrate": {"formula": "CaZn2P2", "space_group": "P-3m1", "lattice_lengths_A": [4.004, 4.004, 6.79], "face": "(0001)", "cells_in_the_ending": 1, "outer_planes_before_relaxing": "Zn, P at 0.7 Å, Ca at 2.5 Å", "on_the_relaxed_bare_face": "each element's outermost atom lies at a depth of 0.0 Å for Zn, 0.4 Å for P and 2.3 Å for Ca", "hse06_gap_eV": 1.5, "r2scan_rvv10_gap_without_spin_orbit_coupling_eV": 1.08, "spin_orbit_coupling_included": true, "bare_ionisation_energy_eV": 4.83, "bare_electron_affinity_eV": 3.33}, "film": {"formula": "PdTe2", "space_group": "P-3m1", "lattice_lengths_A": [4.056, 4.056, 5.169], "face": "(0001)", "cells_in_the_ending": 1, "outer_planes_before_relaxing": "Te, Pd at 1.4 Å, Te at 2.7 Å", "on_the_relaxed_bare_face": "each element's outermost atom lies at a depth of 0.0 Å for Te and 1.4 Å for Pd", "note": "The lattice lengths are the unstrained crystal's, and the bare levels the strained film's.", "bare_work_function_eV": 4.88}, "fit": "1 cell of PdTe₂(0001) on 1 of CaZn₂P₂(0001), with [2-1-10] along [11-20], in 13.9 Å² and 29 atoms; the film is strained by −1.3% and −1.3% in the plane and +1.9% along its normal", "values": {"electron_barrier_eV": 1.42, "hole_barrier_eV": 0.07, "work_of_separation_J_per_m2": 0.67, "shortest_distance_across_A": 2.72, "interface_dipole_eV": 0.12}, "standard_errors": {"electron_barrier_eV": 0.2, "hole_barrier_eV": 0.2, "interface_dipole_eV": 0.2}, "definitions": {"electron_barrier_eV": "The substrate's conduction edge less the Fermi level.", "hole_barrier_eV": "The Fermi level less the substrate's valence edge.", "work_of_separation_J_per_m2": "The energy to part the interface into two relaxed slabs, with the film still strained.", "shortest_distance_across_A": "The shortest distance between an atom of the substrate and one of the film.", "interface_dipole_eV": "How far joining raises the film's levels against the substrate's, from where a common vacuum level puts them.", "standard_errors": "Rough allowances for tied endings, a field in a slab, charge in r²SCAN's bands or a semimetal's gap on the k-mesh. They aren't statistical, and leave out the method's own error."}, "search": ["the learned potential PET-MAD, with D3's dispersion, relaxed 32 placings, and has a work of separation of 0.88 J/m² for this one", "CaZn₂P₂ ends, before relaxing and in one cell of its face, in Zn, P at 0.7 Å, Ca at 2.5 Å", "PdTe₂ ends, before relaxing and in one cell of its face, in Te, Pd at 1.4 Å, Te at 2.7 Å"], "other_endings": [], "bonding": "shortest distance across 2.72 Å (Te–Zn, the film's atom first); contacts within 1.17 times their covalent radii and 0.7 Å of both atoms' shortest: Te–Zn 7.2 per nm² at 2.72 Å", "structure": {"cell_A": [[4.004, 0.0, 0.0], [-2.002, 3.467, 0.0], [0.0, 0.0, 56.0]], "symbols": "Zn P Ca P Zn Zn P Ca P Zn Zn P Ca P Zn Zn P Ca P Zn Te Pd Te Te Pd Te Te Pd Te", "substrate_atoms": 20, "positions_from_the_learned_potential_A": [[2.0, 1.16, 7.52], [-0.0, 2.31, 7.88], [2.0, 3.47, 9.79], [2.0, 1.16, 11.56], [0.0, 2.31, 12.26], [2.0, 1.16, 14.07], [0.0, 2.31, 14.77], [0.0, 0.0, 16.56], [2.0, 1.16, 18.35], [0.0, 2.31, 19.05], [2.0, 1.16, 20.86], [0.0, 2.31, 21.56], [0.0, 0.0, 23.35], [2.0, 1.16, 25.14], [0.0, 2.31, 25.84], [2.0, 1.16, 27.65], [-0.0, 2.31, 28.33], [2.0, 3.47, 30.16], [2.0, 1.16, 31.92], [0.0, 2.31, 32.5], [2.0, 1.17, 48.48], [-0.0, 0.01, 47.07], [-0.0, 2.32, 45.7], [2.0, 1.17, 43.21], [-0.0, 0.01, 41.81], [-0.0, 2.32, 40.41], [2.0, 1.16, 37.98], [4.0, 0.01, 36.55], [-0.0, 2.32, 35.2]], "relaxed_positions_A": [[2.0, 1.16, 7.52], [-0.0, 2.31, 7.88], [2.0, 3.47, 9.79], [2.0, 1.16, 11.56], [0.0, 2.31, 12.26], [2.0, 1.16, 14.07], [0.0, 2.31, 14.77], [0.0, 0.0, 16.56], [2.0, 1.16, 18.35], [0.0, 2.31, 19.05], [2.0, 1.16, 20.86], [0.0, 2.31, 21.56], [0.0, 0.0, 23.35], [2.0, 1.16, 25.14], [0.0, 2.31, 25.84], [2.0, 1.16, 27.65], [0.0, 2.31, 28.33], [2.0, 3.47, 30.14], [2.0, 1.16, 31.94], [0.0, 2.31, 32.5], [1.99, 1.17, 48.49], [-0.01, 0.01, 47.08], [-0.01, 2.32, 45.71], [1.99, 1.17, 43.22], [-0.01, 0.01, 41.82], [-0.01, 2.32, 40.42], [2.01, 1.15, 37.99], [4.01, -0.0, 36.57], [0.01, 2.31, 35.22]], "largest_force_eV_per_A": 0.024}, "notes_on_the_results": {"warnings": ["The Fermi level has reached r²SCAN's own valence band, whose carriers hold it back, so the barriers are less sure. The edges are read just behind the relaxed atoms."]}, "run_times": ["structure search with the learned potential PET-MAD and D3 (29 atoms): 74 s on 16 vCPUs (AMD EPYC).", "r²SCAN+rVV10 potentials and edges of a bulk crystal in our DFT code (5 atoms): 6 s on 16 vCPUs (AMD EPYC).", "HSE06 band edges of a bulk crystal in our DFT code (5 atoms): 8 s on 16 vCPUs (AMD EPYC).", "r²SCAN+rVV10 relaxation of a slab in our DFT code, 3 runs (9 to 29 atoms): 12 to 63 s each on 16 vCPUs (AMD EPYC).", "r²SCAN+rVV10 single point of a slab in our DFT code, 3 runs (9 to 29 atoms): 9 to 189 s each on 16 vCPUs (AMD EPYC, Intel Xeon)."]}